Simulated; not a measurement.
{"formula": "Li3CuAt4", "space_group": "I-42m", "property": "relaxed structure and formation energy", "method": {"name": "r²SCAN+rVV10", "program": "our DFT code", "known_error": "On compounds with a large volume per atom in our tests, it missed measured formation enthalpies by 0.06 eV per atom and volumes by 1.7% on average."}, "notes": ["A learned potential took the relaxation's first steps, and DFT finished it. No distortion of lower symmetry was looked for, except any that an order of spins or orbitals brings, so the crystal may be unstable against one.", "The values with spin–orbit coupling rest on a further run, with no atom moved. All the others leave it out. In our tests on six compounds, our DFT code and VASP differed by 0.01 eV per atom on average in the coupling's effect on the formation energy.", "The hull is built from a list of measured and predicted phases of these elements, in the same method. Most of those were relaxed by a learned potential and then loosely by DFT, which in a few left the potential's cell as it was.", "A label such as Li1 counts that element's sites, in the structure's order.", "The formation energy is relative to bcc Li, fcc Cu and solid At₂ (a calculated form, as the solid has never been made).", "Our list of phases has no other structure of this formula, so none was compared.", "Nearly all the compounds of At from which the hull is built are copies of like elements' compounds, so a missing competing phase is likelier than usual.", "Spin–orbit coupling, left out unless a result names it, is strong in At. In our r²SCAN tests it raised four astatides' formation energies by 0.2 eV per At atom, lowered KAtF₄'s by as much, and narrowed the astatides' gaps by up to 0.9 eV.", "Astatine has no stable isotope, so this crystal is radioactive.", "The gap in r²SCAN+rVV10 is typically 20 to 30% too narrow, by our tests.", "With spin–orbit coupling a gap in r²SCAN+rVV10 is usually too narrow, so it needn't be nearer the real one than the gap without."], "structure": {"cell": {"a": 6.472, "c": 12.896}, "sites": [["Li", "2a", 0, 0, 0], ["Li", "4d", 0, 0.5, 0.25], ["Cu", "2b", 0, 0, 0.5], ["At", "8i", 0.2409, 0.2409, 0.3786]], "relaxed_in": "r²SCAN+rVV10", "before_relaxation": {"source": "a guess, made by putting other elements into another crystal's structure, with its cell estimated from like compounds, by learned potentials and a fit to DFT's volumes", "space_group": "I-42m", "cell": {"a": 6.545, "c": 13.046}, "sites": [["Li", "2a", 0, 0, 0], ["Li", "4d", 0, 0.5, 0.25], ["Cu", "2b", 0, 0, 0.5], ["At", "8i", 0.2372, 0.2372, 0.3803]]}}, "values": {"formation_energy_eV_per_atom": -0.827, "energy_above_hull_meV_per_atom": 37, "band_gap_eV": 2.34, "gap_is_direct": true, "least_direct_gap_eV": 2.34, "density_g_per_cm3": 5.68, "volume_Å3_per_atom": 33.76, "magnetic_order": "none", "formation_energy_with_spin_orbit_eV_per_atom": -0.709, "band_gap_with_spin_orbit_eV": 1.84, "least_direct_gap_with_spin_orbit_eV": 1.84, "dimensions_of_bonding": 3, "is_polar": false, "nearest_neighbours_Å": {"Cu–At": 2.7, "Li–At": 2.83}, "neighbours": {"Li1": "4 At at 2.84 Å [LiAt₄ tetrahedron]", "Li2": "4 At at 2.83 Å [LiAt₄ tetrahedron]", "Cu": "4 At at 2.70 Å [CuAt₄ tetrahedron]", "At": "1 Cu at 2.70 Å and 3 Li (2 at 2.83 and 1 at 2.84 Å)"}, "lowest_mixture_of_other_formulas": [{"formula": "LiAt", "space_group": "P6_3/mmc", "share_of_atoms": 0.75, "formation_energy_eV_per_atom": -1.147, "structure_is_by_analogy": true}, {"formula": "Cu3At4", "space_group": "P-43m", "share_of_atoms": 0.219, "formation_energy_eV_per_atom": -0.02, "structure_is_by_analogy": true}, {"formula": "Cu", "share_of_atoms": 0.031}], "energy_above_that_mixture_meV_per_atom": 37}, "notes_on_the_results": {"notes": ["The relaxed crystal is itself among the listed phases, one built by analogy with a form of Li₃CuI₄.", "No moments survive from a start with parallel spins.", "The band gap is direct, at Γ."]}, "run_times": {"relaxation_and_ground_state": ["The learned potential PET-MAD, first guess at the structure, which DFT may not use (8 atoms): 11 s on 4 vCPUs (AMD EPYC).", "Our DFT code, r²SCAN+rVV10 single point, 3 runs (8 atoms): from 27 s (3×3×3 k-mesh) to 73 s (32 k-points, spin-polarised) on 4 vCPUs (Intel Xeon), summing to 2.3 min.", "Our DFT code, r²SCAN+rVV10 relaxation (8 atoms, 32 k-points, 20 steps): 7.9 min on 4 vCPUs (Intel Xeon).", "Our DFT code, r²SCAN+rVV10 single point with band energies, 3 runs (8 atoms, 32 k-points): from 35 s (bands at 11 k-points) to 48 s (bands at 39 k-points) on 4 vCPUs (Intel Xeon), summing to 2.0 min.", "Our DFT code, r²SCAN+rVV10+SOC single point with band energies, 2 runs (8 atoms, 3×3×3 k-mesh): 24 s (bands at 8 k-points) and 75 s (with a search for the band edges over many further k-points) on 16 vCPUs (Intel Xeon).", "Together these used 76 vCPU-minutes."]}}